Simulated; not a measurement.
{"material": "I4₁/amd YSi₂(101) on R-3m RbHoS₂(10-11)", "family": "metals on semiconductors and insulators", "design": {"substrate": "RbHoS2", "film": "YSi2", "fit": 1}, "method": "One abrupt interface between two stoichiometric slabs in vacuum, at 0 K, with the film strained to the substrate. Indices are on the axes of each space group's standard setting. Each crystal was relaxed beforehand in r²SCAN+rVV10 in VASP. The learned potential PET-MAD ranked its faces and endings, and with D3 chose the arrangement, and but for magnetic metals and some other magnets set the film's thinning and inner displacements and each slab's far face, which DFT holds as they are. r²SCAN+rVV10 in our DFT code (PAW, 480 eV, dipole correction) relaxed up to 6 Å on each side of the interface, and the same atoms of each slab alone, for up to three pairs of endings. The values are those of the pair with the highest work of separation less the cost of its two cuts, which is the potential's less what the bare slabs gain in DFT. Band edges are those of the unstrained bulk crystals in HSE06, plus any spin–orbit shift from r²SCAN in VASP, lined up by the atoms' potentials in each slab's middle, and followed to the interface along any field there.", "check_against_measurements": {"summary": "The barriers were compared with published measurements on 249 pairs, whatever face was measured and with a pair's two barriers related by its measured gap, and were 0.45 eV off for electrons and 0.53 for holes (root mean square), with the largest misses on wide gaps. Their differences between two substrates under one metal beat predicting none, though for electrons only narrowly without the gaps of over 5 eV, but those between two metals on one substrate didn't: they were 0.44 eV off against 0.38, though 70% of those measured at 0.2 eV or more had the right sign. The works were compared with those of 62 pairs, mostly from liquid drops on ceramics or glass and then raised by 28% (the median by which the solid metals' calculated surface energies exceed their liquids' measured surface tensions), and were 0.76 J/m² too high on average, most of all on nitrides, SiC and diamond, and their differences were worse than predicting none (1.04 against 0.54 J/m²). The dipole is unchecked. Where two metals' barriers were calculated to differ by 0.65 eV or more, the measured difference was typically a third of that, so a ranking of metals is the calculation's, and may not hold in real contacts. The 25 electron barriers that were calculated at 0.6 eV or less, with 1.5 eV or more for holes, were 0.5 eV too low on average. About a fifth of the library was added after this comparison: most of its magnets, ordered alloys and semimetals, every crystal of over 24 atoms, and those with Pr, Nd or a noble gas. Eleven electron barriers with those metals, seven of them Cr's, were then 0.77 eV off, or 0.43 without Cr on BN, which was 2.2 eV too low. Three more were stopped unfinished.", "properties": {"electron barrier": {"bar": "missed, with an error in a change of substrate of 0.63 eV, against a bar of 0.40 and 1.31 for predicting no change", "least_change_taken_as_resolved": "0.65 eV"}, "hole barrier": {"bar": "missed, with an error in a change of substrate of 0.80 eV, against a bar of 0.40 and 1.71 for predicting no change", "least_change_taken_as_resolved": "0.8 eV"}}, "failed": {"a barrier's change between two metals on one substrate": "an error of 0.44 eV, against a bar of 0.40 and 0.38 for predicting no change", "work of separation": "an error in a change of 1.04 J/m², against a bar of 0.45 and 0.54 for predicting no change"}}, "known_limit": "Against measurements of liquid metals on crystals with a gap, this method's works of separation did worse than predicting no change. They are those of ideal, clean faces, and can be many times the measured ones, above all on diamond, SiC and nitrides. Where our DFT code holds a lanthanide's 4f shell in the core, it uses pslibrary's PAW files with an added f projector. That projector was set by agreement with VASP, so a repeat in VASP isn't wholly independent.", "warnings": ["The 4f electrons of Ho are held in the core, as for a trivalent atom, by pslibrary's PAW files with an added f projector that was set by agreement with VASP.", "Nothing tests how far the two crystals would react in time, or whether this interface could be grown. Other faces, endings or oxygen contents can give very different values."], "caution": "Some of these results are doubtful; see the notes after them.", "substrate": {"formula": "RbHoS2", "space_group": "R-3m", "lattice_lengths_A": [4.022, 4.022, 22.815], "face": "(10-11)", "cells_in_the_ending": 2, "outer_planes_before_relaxing": "Rb, S₂ at 0.8 Å, Ho₂ at 1.7 Å, S₂ at 2.6 Å", "on_the_relaxed_bare_face": "each element's outermost atom lies at a depth of 0.0 Å for Rb, 1.0 Å for S and 2.1 Å for Ho", "hse06_gap_eV": 3.16, "r2scan_rvv10_gap_without_spin_orbit_coupling_eV": 2.62, "spin_orbit_coupling_included": true, "bare_ionisation_energy_eV": 4.74, "bare_electron_affinity_eV": 1.59}, "film": {"formula": "YSi2", "space_group": "I4_1/amd", "lattice_lengths_A": [3.953, 3.953, 14.593], "face": "(101)", "cells_in_the_ending": 1, "outer_planes_before_relaxing": "Si, Y at 0.6 Å, Y at 1.6 Å, Si at 2.2 Å", "on_the_relaxed_bare_face": "each element's outermost atom lies at a depth of 0.0 Å for Si and 0.6 Å for Y", "note": "The lattice lengths are the unstrained crystal's, and the bare levels the strained film's.", "bare_work_function_eV": 3.51}, "fit": "2 cells of YSi₂(101) on 2 of RbHoS₂(10-11), with [1-1-1] along [01-1-1], in 61.9 Å² and 96 atoms; the film is strained by +1.8% and +1.8% in the plane and −1.6% along its normal", "values": {"electron_barrier_eV": 0.75, "hole_barrier_eV": 2.4, "work_of_separation_J_per_m2": 1.18, "shortest_distance_across_A": 2.64, "interface_dipole_eV": 1.17}, "standard_errors": {}, "definitions": {"electron_barrier_eV": "The substrate's conduction edge less the Fermi level.", "hole_barrier_eV": "The Fermi level less the substrate's valence edge.", "work_of_separation_J_per_m2": "The energy to part the interface into two relaxed slabs, with the film still strained.", "shortest_distance_across_A": "The shortest distance between an atom of the substrate and one of the film.", "interface_dipole_eV": "How far joining raises the film's levels against the substrate's, from where a common vacuum level puts them."}, "search": ["the learned potential PET-MAD, with D3's dispersion, relaxed 48 placings of 3 pairs of endings, and has a work of separation of 1.23 J/m² for this one", "RbHoS₂(10-11) is made neutral by a partly filled outer plane, and ends, before relaxing and in 2 cells of its face, in Rb, S₂ at 0.8 Å, Ho₂ at 1.7 Å, S₂ at 2.6 Å", "YSi₂ ends, before relaxing and in one cell of its face, in Si, Y at 0.6 Å, Y at 1.6 Å, Si at 2.2 Å", "the potential has no spin, and was given Y in place of Ho"], "other_endings": ["in the same DFT with YSi₂ ending in Y, Si at 0.6 Å, Si at 1.3 Å, Si at 1.6 Å, which ranks 0.19 J/m² behind: electron barrier 0.27 eV, hole barrier 2.88 eV, dipole +1.14 eV and work of separation 1.08 J/m², with a bare work function of 3.01 eV for YSi₂ and Y–S nearest across (its joined cell's furthest atom, of Y, moved 0.24 Å; less sure, for charge in r²SCAN's own bands)", "in the same DFT with YSi₂ ending in Si, Si at 0.3 Å, Si at 1.0 Å, Y at 1.6 Å, which ranks 0.44 J/m² behind: electron barrier 0.53 eV, hole barrier 2.62 eV, dipole +2.58 eV and work of separation 0.73 J/m², with a bare work function of 4.70 eV for YSi₂ and Si–S nearest across (its joined cell's furthest atom, of Si, moved 0.62 Å)"], "bonding": "shortest distance across 2.64 Å (Y–S, the film's atom first); contacts within 1.17 times their covalent radii and 0.7 Å of both atoms' shortest: Y–S 3.2 per nm² at 2.64 Å, Si–Ho 3.2 per nm² at 3.17–3.19 Å, Y–Rb 1.6 per nm² at 3.37 Å, Si–Rb 3.2 per nm² at 3.44–3.46 Å", "structure": {"cell_A": [[-2.011, 7.693, 0.0], [-8.045, 0.0, 0.0], [0.0, 0.0, 50.4]], "symbols": "Rb S S Ho Ho S S Rb Rb S S Ho Ho S S Rb Rb S S Ho Ho S S Rb Rb S S Ho Ho S S Rb Rb S S Ho Ho S S Rb Rb S S Ho Ho S S Rb Si Si Si Y Y Si Si Si Si Y Y Si Si Si Si Y Y Si Si Si Si Y Y Si Si Si Si Y Y Si Si Si Si Y Y Si Si Si Si Y Y Si Si Si Si Y Y Si", "substrate_atoms": 48, "positions_from_the_learned_potential_A": [[-6.06, 4.8, 7.02], [-4.05, 7.05, 8.04], [-8.01, 7.1, 8.0], [-8.06, 0.69, 9.11], [-4.01, 0.75, 9.15], [-6.05, 2.54, 9.83], [-1.99, 2.48, 9.89], [-3.97, 4.96, 10.58], [-8.09, 4.98, 10.55], [-2.0, 7.47, 11.6], [-6.04, 7.47, 11.61], [-6.04, 1.5, 12.44], [-2.01, 1.48, 12.45], [-4.02, 3.1, 13.39], [-8.04, 3.1, 13.39], [-2.01, 5.59, 14.19], [-6.03, 5.59, 14.19], [-6.03, 0.38, 14.98], [-2.01, 0.38, 14.98], [-4.02, 2.01, 15.91], [-8.04, 2.01, 15.91], [-2.01, 3.63, 16.84], [-6.03, 3.63, 16.84], [-8.04, 6.12, 17.63], [-4.02, 6.12, 17.63], [-4.02, 0.91, 18.43], [-8.04, 0.91, 18.43], [-2.01, 2.53, 19.35], [-6.03, 2.53, 19.35], [-8.04, 4.16, 20.28], [-4.02, 4.16, 20.28], [-6.03, 6.64, 21.07], [-2.01, 6.64, 21.07], [-2.01, 1.43, 21.87], [-6.03, 1.43, 21.87], [-8.04, 3.06, 22.8], [-4.03, 3.07, 22.79], [-6.03, 4.71, 23.78], [-2.01, 4.69, 23.76], [-3.95, 7.18, 24.55], [-8.12, 7.19, 24.55], [-8.04, 1.96, 25.36], [-4.02, 1.96, 25.31], [-6.05, 3.55, 26.25], [-2.0, 3.56, 26.25], [-4.0, 5.2, 27.15], [-8.06, 5.22, 27.16], [-6.03, 7.55, 27.57], [-8.05, 3.23, 43.38], [-6.04, 2.04, 43.03], [-8.04, 7.36, 42.54], [-6.03, 5.1, 41.9], [-8.04, 1.42, 40.85], [-8.04, 6.85, 40.26], [-8.04, 4.5, 39.67], [-6.03, 3.28, 39.36], [-6.04, 0.95, 38.7], [-6.03, 6.21, 38.08], [-8.04, 2.62, 37.15], [-6.03, 0.2, 36.5], [-8.04, 5.54, 35.89], [-6.03, 4.34, 35.59], [-6.03, 1.99, 34.98], [-6.04, 7.12, 34.28], [-8.04, 3.71, 33.43], [-6.05, 1.11, 32.83], [-8.04, 6.51, 32.0], [-6.03, 5.31, 31.66], [-6.05, 2.92, 31.32], [-4.03, 0.76, 30.81], [-8.06, 4.31, 29.63], [-6.04, 2.2, 29.12], [-4.02, 3.23, 43.38], [-2.01, 2.04, 43.03], [-4.01, 7.36, 42.54], [-2.0, 5.1, 41.9], [-4.02, 1.42, 40.85], [-4.02, 6.85, 40.26], [-4.02, 4.5, 39.67], [-2.01, 3.28, 39.36], [-2.01, 0.95, 38.7], [-2.01, 6.21, 38.08], [-4.02, 2.62, 37.15], [-2.01, 0.2, 36.5], [-4.02, 5.54, 35.89], [-2.01, 4.34, 35.59], [-2.01, 1.99, 34.98], [-2.01, 7.11, 34.28], [-4.02, 3.7, 33.42], [-1.98, 1.11, 32.83], [-4.02, 6.51, 32.01], [-2.01, 5.3, 31.67], [-2.0, 2.92, 31.32], [-8.04, 0.67, 30.67], [-4.01, 4.31, 29.63], [-2.01, 2.2, 29.12]], "relaxed_positions_A": [[-6.06, 4.8, 7.02], [-4.05, 7.05, 8.04], [-8.01, 7.1, 8.0], [-8.06, 0.69, 9.11], [-4.01, 0.75, 9.15], [-6.05, 2.54, 9.83], [-1.99, 2.48, 9.89], [-3.97, 4.96, 10.58], [-8.09, 4.98, 10.55], [-2.0, 7.47, 11.6], [-6.04, 7.47, 11.61], [-6.04, 1.5, 12.44], [-2.01, 1.48, 12.45], [-4.02, 3.1, 13.39], [-8.04, 3.1, 13.39], [-2.01, 5.59, 14.19], [-6.03, 5.59, 14.19], [-6.03, 0.38, 14.98], [-2.01, 0.38, 14.98], [-4.02, 2.01, 15.91], [-8.04, 2.01, 15.91], [-2.01, 3.63, 16.84], [-6.03, 3.63, 16.84], [-8.04, 6.12, 17.63], [-4.02, 6.12, 17.63], [-4.02, 0.91, 18.43], [-8.04, 0.91, 18.43], [-2.01, 2.53, 19.35], [-6.03, 2.53, 19.35], [-8.04, 4.16, 20.28], [-4.02, 4.16, 20.28], [-6.03, 6.64, 21.07], [-2.01, 6.64, 21.07], [-2.01, 1.43, 21.87], [-6.03, 1.43, 21.87], [-8.04, 3.05, 22.8], [-4.03, 3.05, 22.78], [-6.03, 4.69, 23.74], [-2.01, 4.66, 23.73], [-3.94, 7.17, 24.56], [-8.12, 7.18, 24.56], [-8.04, 1.96, 25.31], [-4.02, 1.95, 25.28], [-6.05, 3.54, 26.2], [-2.0, 3.55, 26.2], [-4.01, 5.15, 27.1], [-8.05, 5.16, 27.1], [-6.02, 7.53, 27.59], [-8.05, 3.25, 43.36], [-6.04, 2.06, 43.01], [-8.04, 7.38, 42.52], [-6.03, 5.12, 41.88], [-8.05, 1.44, 40.83], [-8.05, 6.87, 40.24], [-8.05, 4.52, 39.65], [-6.04, 3.3, 39.34], [-6.04, 0.97, 38.68], [-6.04, 6.23, 38.06], [-8.05, 2.64, 37.13], [-6.04, 0.22, 36.48], [-8.05, 5.56, 35.87], [-6.04, 4.36, 35.57], [-6.04, 2.01, 34.95], [-6.03, 7.14, 34.27], [-8.06, 3.72, 33.4], [-6.07, 1.14, 32.81], [-8.03, 6.51, 32.02], [-6.02, 5.32, 31.54], [-6.05, 2.93, 31.28], [-4.03, 0.8, 30.81], [-8.06, 4.3, 29.59], [-6.05, 2.2, 29.08], [-4.03, 3.25, 43.36], [-2.02, 2.06, 43.01], [-4.02, 7.38, 42.52], [-2.01, 5.12, 41.88], [-4.03, 1.44, 40.83], [-4.03, 6.87, 40.24], [-4.02, 4.52, 39.65], [-2.01, 3.3, 39.34], [-2.02, 0.97, 38.68], [-2.01, 6.23, 38.06], [-4.03, 2.64, 37.13], [-2.01, 0.22, 36.48], [-4.03, 5.56, 35.87], [-2.01, 4.36, 35.57], [-2.01, 2.01, 34.95], [-2.01, 7.13, 34.27], [-4.04, 3.72, 33.4], [-1.99, 1.14, 32.81], [-4.02, 6.52, 32.02], [-2.01, 5.32, 31.57], [-2.01, 2.93, 31.29], [-8.05, 0.73, 30.68], [-4.01, 4.29, 29.59], [-2.0, 2.19, 29.08]], "largest_force_eV_per_A": 0.036}, "notes_on_the_results": {"warnings": ["RbHoS₂'s bare levels, and so the dipole, are those of its partly filled plane, and may be far from a real surface's. So may the line-up, where the crystals hardly bond."]}, "run_times": ["structure search with the learned potential PET-MAD and D3 (96 atoms): 260 s on 16 vCPUs (AMD EPYC).", "r²SCAN+rVV10 potentials and edges of a bulk crystal in our DFT code (4 atoms): 5 s on 16 vCPUs (AMD EPYC).", "HSE06 band edges of a bulk crystal in our DFT code (4 atoms): 28 s on 16 vCPUs (Intel Xeon).", "r²SCAN+rVV10 relaxation of a slab in our DFT code, 7 runs (48 to 96 atoms): 26 to 164 s each on 16 vCPUs (AMD EPYC).", "r²SCAN+rVV10 single point of a slab in our DFT code, 7 runs (48 to 96 atoms): 19 to 235 s each on 16 vCPUs (AMD EPYC, Intel Xeon)."]}